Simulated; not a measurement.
{"material": "Fd-3m Bi₂Ru₂O₇(110) on P-4m2 AlInP₂(100) [zincblende (110)]", "family": "metals on semiconductors and insulators", "design": {"substrate": "AlInP2", "film": "Bi2Ru2O7", "fit": 1}, "method": "One abrupt interface between two stoichiometric slabs in vacuum, at 0 K, with the film strained to the substrate. Indices are on the axes of each space group's standard setting. Each crystal was relaxed beforehand in r²SCAN+rVV10 in VASP. The learned potential PET-MAD ranked its faces and endings, and with D3 chose the arrangement, and but for magnetic metals and some other magnets set the film's thinning and inner displacements and each slab's far face, which DFT holds as they are. r²SCAN+rVV10 in our DFT code (PAW, 480 eV, dipole correction) relaxed up to 6 Å on each side of the interface, and the same atoms of each slab alone, for up to three pairs of endings. The values are those of the pair with the highest work of separation less the cost of its two cuts, which is the potential's less what the bare slabs gain in DFT. Band edges are those of the unstrained bulk crystals in HSE06, plus any spin–orbit shift from r²SCAN in VASP, lined up by the atoms' potentials in each slab's middle, and followed to the interface along any field there.", "check_against_measurements": {"summary": "The barriers were compared with published measurements on 249 pairs, whatever face was measured and with a pair's two barriers related by its measured gap, and were 0.45 eV off for electrons and 0.53 for holes (root mean square), with the largest misses on wide gaps. Their differences between two substrates under one metal beat predicting none, though for electrons only narrowly without the gaps of over 5 eV, but those between two metals on one substrate didn't: they were 0.44 eV off against 0.38, though 70% of those measured at 0.2 eV or more had the right sign. The works were compared with those of 62 pairs, mostly from liquid drops on ceramics or glass and then raised by 28% (the median by which the solid metals' calculated surface energies exceed their liquids' measured surface tensions), and were 0.76 J/m² too high on average, most of all on nitrides, SiC and diamond, and their differences were worse than predicting none (1.04 against 0.54 J/m²). The dipole is unchecked. Where two metals' barriers were calculated to differ by 0.65 eV or more, the measured difference was typically a third of that, so a ranking of metals is the calculation's, and may not hold in real contacts. The 25 electron barriers that were calculated at 0.6 eV or less, with 1.5 eV or more for holes, were 0.5 eV too low on average. About a fifth of the library was added after this comparison: most of its magnets, ordered alloys and semimetals, every crystal of over 24 atoms, and those with Pr, Nd or a noble gas. Eleven electron barriers with those metals, seven of them Cr's, were then 0.77 eV off, or 0.43 without Cr on BN, which was 2.2 eV too low. Three more were stopped unfinished.", "properties": {"electron barrier": {"bar": "missed, with an error in a change of substrate of 0.63 eV, against a bar of 0.40 and 1.31 for predicting no change", "least_change_taken_as_resolved": "0.65 eV"}, "hole barrier": {"bar": "missed, with an error in a change of substrate of 0.80 eV, against a bar of 0.40 and 1.71 for predicting no change", "least_change_taken_as_resolved": "0.8 eV"}}, "failed": {"a barrier's change between two metals on one substrate": "an error of 0.44 eV, against a bar of 0.40 and 0.38 for predicting no change", "work of separation": "an error in a change of 1.04 J/m², against a bar of 0.45 and 0.54 for predicting no change"}}, "known_limit": "Against measurements of liquid metals on crystals with a gap, this method's works of separation did worse than predicting no change. They are those of ideal, clean faces, and can be many times the measured ones, above all on diamond, SiC and nitrides.", "warnings": ["Under this face, AlInP₂'s ordered cell has planes with unlike shares of In and Al, where a random alloy's are alike. So its bare levels and the values belong to this ordering and ending, and needn't be the alloy's.", "AlInP₂ is a small ordered cell, which stands for a crystal whose mixed atoms are usually disordered. Its gap and band edges may differ from a random one's by a few tenths of an eV.", "Nothing tests how far the two crystals would react in time, or whether this interface could be grown. Other faces, endings or oxygen contents can give very different values."], "caution": "Some of these results are doubtful; see the notes after them.", "substrate": {"formula": "AlInP2", "space_group": "P-4m2", "lattice_lengths_A": [4.0, 4.0, 5.688], "face": "(100)", "cells_in_the_ending": 1, "outer_planes_before_relaxing": "AlP, InP at 2.0 Å", "on_the_relaxed_bare_face": "each element's outermost atom lies at a depth of 0.0 Å for P, 0.7 Å for Al and 2.1 Å for In", "hse06_gap_eV": 2.19, "r2scan_rvv10_gap_without_spin_orbit_coupling_eV": 1.84, "spin_orbit_coupling_included": true, "bare_ionisation_energy_eV": 5.95, "bare_electron_affinity_eV": 3.76}, "film": {"formula": "Bi2Ru2O7", "space_group": "Fd-3m", "lattice_lengths_A": [10.266, 10.266, 10.266], "face": "(110)", "cells_in_the_ending": 1, "outer_planes_before_relaxing": "Bi₂Ru₂O₆, O₄ at 1.5 Å, Bi₂Ru₂ at 1.8 Å, O₄ at 2.2 Å", "on_the_relaxed_bare_face": "each element's outermost atom lies at a depth of 0.0 Å for Bi, 0.6 Å for O and 1.2 Å for Ru", "note": "The lattice lengths are the unstrained crystal's, and the bare levels the strained film's.", "bare_work_function_eV": 3.8}, "fit": "1 cell of Bi₂Ru₂O₇(110) on 3 of AlInP₂(100), with [1-10] along [011], in 68.2 Å² and 148 atoms; the film is strained by −4.0% and −4.6% in the plane and +4.8% along its normal", "values": {"electron_barrier_eV": 1.45, "hole_barrier_eV": 0.74, "work_of_separation_J_per_m2": 1.71, "shortest_distance_across_A": 1.65, "interface_dipole_eV": -1.4}, "standard_errors": {"work_of_separation_J_per_m2": 0.06, "electron_barrier_eV": 0.25, "hole_barrier_eV": 0.25, "interface_dipole_eV": 0.57, "shortest_distance_across_A": 0.03}, "definitions": {"electron_barrier_eV": "The substrate's conduction edge less the Fermi level.", "hole_barrier_eV": "The Fermi level less the substrate's valence edge.", "work_of_separation_J_per_m2": "The energy to part the interface into two relaxed slabs, with the film still strained.", "shortest_distance_across_A": "The shortest distance between an atom of the substrate and one of the film.", "interface_dipole_eV": "How far joining raises the film's levels against the substrate's, from where a common vacuum level puts them.", "standard_errors": "Rough allowances for tied endings, a field in a slab, charge in r²SCAN's bands or a semimetal's gap on the k-mesh. They aren't statistical, and leave out the method's own error."}, "search": ["the learned potential PET-MAD, with D3's dispersion, relaxed 96 placings of 6 pairs of endings, and has a work of separation of 1.64 J/m² for this one", "AlInP₂ ends, before relaxing and in one cell of its face, in AlP, InP at 2.0 Å", "Bi₂Ru₂O₇ ends, before relaxing and in one cell of its face, in Bi₂Ru₂O₆, O₄ at 1.5 Å, Bi₂Ru₂ at 1.8 Å, O₄ at 2.2 Å", "AlInP₂'s indices are on its ordered cell's axes, and its (100) is the (110) face of its parent zincblende"], "other_endings": ["in the same DFT with Bi₂Ru₂O₇ ending in O₄, Bi₂Ru₂ at 0.3 Å, O₄ at 0.7 Å, Bi₂Ru₂O₆ at 2.2 Å, which ranks 0.00 J/m² behind: electron barrier 0.96 eV, hole barrier 1.23 eV, dipole −0.27 eV and work of separation 1.82 J/m², with a bare work function of 4.44 eV for Bi₂Ru₂O₇ and O–P nearest across (its joined cell's furthest atom, of O, moved 1.05 Å; less sure, for a rearranged bare slab and a slab that may have changed form)", "in the same DFT with AlInP₂ ending in InP, AlP at 2.0 Å and Bi₂Ru₂O₇ ending in O₄, Bi₂Ru₂ at 0.3 Å, O₄ at 0.7 Å, Bi₂Ru₂O₆ at 2.2 Å, which ranks 0.63 J/m² behind: electron barrier 1.12 eV, hole barrier 1.06 eV, dipole −0.27 eV and work of separation 1.20 J/m², with a bare ionisation energy of 5.77 eV for AlInP₂, a bare work function of 4.44 eV for Bi₂Ru₂O₇ and O–P nearest across (its joined cell's furthest atom, of In, moved 1.14 Å; less sure, for a rearranged bare slab and a slab that may have changed form)", "another pair of endings ties with the first, in this ranking or in the potential's alone, so its values could have come first"], "bonding": "shortest distance across 1.65 Å (O–P, the film's atom first); contacts within 1.17 times their covalent radii and 0.7 Å of both atoms' shortest: O–P 1.5 per nm² at 1.65 Å, O–Al 5.9 per nm² at 1.77–1.96 Å, Ru–P 2.9 per nm² at 2.34–2.38 Å, Bi–P 1.5 per nm² at 2.55 Å", "structure": {"cell_A": [[4.0, 5.688, 0.0], [-7.999, 5.688, 0.0], [0.0, 0.0, 48.0]], "symbols": "In P Al P In P Al P In P Al P In P Al P In P Al P In P Al P In P Al P In P Al P In P Al P In P Al P In P Al P In P Al P In P Al P In P Al P In P Al P O O O O Bi Bi Ru Ru O O O O Bi Bi Ru Ru O O O O O O O O O O Bi Bi Ru Ru O O O O Bi Bi Ru Ru O O O O O O O O O O Bi Bi Ru Ru O O O O Bi Bi Ru Ru O O O O O O O O O O Bi Bi Ru Ru O O O O Bi Bi Ru Ru O O O O O O", "substrate_atoms": 60, "positions_from_the_learned_potential_A": [[-4.01, 5.27, 7.72], [-2.0, 9.63, 7.14], [-2.0, 8.51, 9.23], [-4.0, 7.22, 9.28], [-4.0, 5.67, 11.32], [-2.0, 9.79, 11.27], [-2.0, 8.53, 13.29], [-4.0, 7.24, 13.29], [-4.0, 5.69, 15.29], [-2.0, 9.83, 15.29], [-2.0, 8.53, 17.29], [-4.0, 7.24, 17.29], [-4.0, 5.69, 19.29], [-2.0, 9.83, 19.29], [-2.0, 8.5, 21.31], [-4.03, 7.23, 21.3], [-4.08, 5.67, 23.32], [-1.98, 9.69, 23.37], [-2.23, 8.46, 25.46], [-4.2, 7.13, 25.33], [-4.01, 10.95, 7.72], [1.99, 3.94, 7.14], [-6.0, 8.51, 9.23], [-0.0, 1.53, 9.28], [-4.0, 11.36, 11.32], [2.0, 4.11, 11.27], [-6.0, 8.53, 13.29], [0.0, 1.55, 13.29], [0.0, 0.0, 15.29], [2.0, 4.14, 15.29], [-6.0, 8.53, 17.29], [0.0, 1.55, 17.29], [0.0, 0.0, 19.29], [2.0, 4.14, 19.29], [1.97, 2.82, 21.22], [-0.01, 1.55, 21.24], [-3.96, 11.21, 23.11], [1.95, 4.18, 23.12], [-5.92, 8.64, 25.12], [0.01, 1.67, 24.75], [-0.01, 5.27, 7.72], [-2.0, 3.94, 7.14], [-2.0, 2.82, 9.23], [-0.0, 7.22, 9.28], [0.0, 5.67, 11.32], [-2.0, 4.11, 11.27], [-2.0, 2.84, 13.29], [0.0, 7.24, 13.29], [0.0, 5.69, 15.29], [-2.0, 4.14, 15.29], [-2.0, 2.84, 17.29], [0.0, 7.24, 17.29], [0.0, 5.69, 19.29], [-2.0, 4.14, 19.29], [-1.99, 2.87, 21.3], [0.02, 7.25, 21.34], [0.05, 5.84, 23.48], [-1.99, 4.32, 23.22], [-1.94, 2.99, 25.11], [0.02, 7.45, 25.63], [-1.76, 6.59, 40.83], [-4.21, 7.65, 40.86], [-6.05, 5.38, 40.82], [-4.26, 3.39, 40.86], [-4.23, 10.45, 40.6], [-1.61, 4.34, 40.61], [-0.03, 7.28, 40.37], [-5.98, 7.25, 40.37], [-2.31, 1.93, 39.84], [0.11, 1.17, 40.08], [1.75, 3.3, 39.83], [0.25, 5.35, 40.08], [-5.04, 4.36, 39.05], [-3.06, 7.23, 39.04], [-1.03, 1.6, 38.55], [1.02, 4.39, 38.55], [-3.25, 9.49, 39.0], [-2.85, 4.95, 39.02], [-0.75, 3.54, 38.61], [2.73, 5.34, 38.63], [-5.38, 6.74, 38.61], [-0.7, 7.68, 38.61], [0.15, 1.14, 37.08], [-2.15, 2.09, 36.99], [0.19, 5.35, 37.06], [1.82, 3.47, 36.99], [-2.09, 4.47, 36.84], [-3.94, 10.04, 36.8], [-5.98, 7.24, 36.72], [-0.02, 7.27, 36.73], [-4.15, 7.73, 36.4], [-1.81, 6.8, 36.34], [-4.19, 3.45, 36.37], [-5.85, 5.36, 36.36], [0.96, 4.42, 34.91], [-1.03, 1.6, 34.92], [-2.98, 7.26, 34.89], [-5.0, 4.39, 34.89], [-1.17, 3.82, 34.89], [3.04, 5.1, 34.9], [-2.72, 9.18, 34.89], [-3.51, 5.48, 34.9], [0.6, 6.84, 34.89], [-6.59, 7.66, 34.89], [-1.85, 6.83, 33.33], [-4.13, 7.73, 33.3], [-5.83, 5.33, 33.31], [-4.21, 3.45, 33.33], [-4.01, 10.11, 33.03], [-1.98, 4.39, 32.94], [-0.0, 7.25, 32.99], [-6.0, 7.25, 32.99], [-2.14, 2.04, 32.67], [0.15, 1.13, 32.65], [1.8, 3.45, 32.65], [0.17, 5.33, 32.67], [-5.08, 4.44, 31.14], [-2.98, 7.26, 31.14], [-1.0, 1.53, 31.14], [1.01, 4.44, 31.15], [-3.28, 9.49, 30.77], [-2.95, 5.0, 30.92], [-0.7, 3.48, 31.09], [2.57, 5.42, 31.29], [-5.33, 6.81, 31.13], [-0.61, 7.74, 31.11], [0.23, 1.1, 29.79], [-2.19, 1.99, 29.58], [0.25, 5.47, 29.7], [1.82, 3.54, 29.54], [-1.98, 4.15, 29.2], [-3.94, 9.97, 28.84], [-6.04, 7.26, 29.28], [-0.1, 7.29, 29.24], [-4.24, 7.79, 28.73], [-1.94, 6.78, 29.0], [-4.14, 3.56, 28.87], [-5.86, 5.36, 28.82], [0.72, 4.26, 27.65], [-0.76, 1.12, 27.13], [-3.14, 6.9, 27.41], [-4.74, 4.69, 27.37], [-1.37, 3.16, 26.79], [2.32, 4.27, 26.28], [-2.44, 9.15, 27.09], [-2.92, 5.09, 27.04], [0.37, 6.78, 27.07], [1.16, 2.06, 27.52]], "relaxed_positions_A": [[-4.01, 5.27, 7.72], [-2.0, 9.63, 7.14], [-2.0, 8.51, 9.23], [-4.0, 7.22, 9.28], [-4.0, 5.67, 11.32], [-2.0, 9.79, 11.27], [-2.0, 8.53, 13.29], [-4.0, 7.24, 13.29], [-4.0, 5.69, 15.29], [-2.0, 9.83, 15.29], [-2.0, 8.53, 17.29], [-4.0, 7.24, 17.29], [-4.0, 5.69, 19.29], [-2.0, 9.83, 19.29], [-2.01, 8.46, 21.28], [-4.07, 7.24, 21.28], [-4.13, 5.71, 23.28], [-2.04, 9.68, 23.31], [-2.01, 8.64, 25.44], [-4.52, 6.68, 25.54], [-4.01, 10.95, 7.72], [1.99, 3.94, 7.14], [-6.0, 8.51, 9.23], [-0.0, 1.53, 9.28], [-4.0, 11.36, 11.32], [2.0, 4.11, 11.27], [-6.0, 8.53, 13.29], [0.0, 1.55, 13.29], [0.0, 0.0, 15.29], [2.0, 4.14, 15.29], [-6.0, 8.53, 17.29], [0.0, 1.55, 17.29], [0.0, 0.0, 19.29], [2.0, 4.14, 19.29], [1.93, 2.85, 21.28], [-0.03, 1.51, 21.26], [-4.08, 11.16, 23.13], [1.94, 3.99, 23.35], [-6.01, 8.42, 25.57], [-0.09, 1.7, 24.7], [-0.01, 5.27, 7.72], [-2.0, 3.94, 7.14], [-2.0, 2.82, 9.23], [-0.0, 7.22, 9.28], [0.0, 5.67, 11.32], [-2.0, 4.11, 11.27], [-2.0, 2.84, 13.29], [0.0, 7.24, 13.29], [0.0, 5.69, 15.29], [-2.0, 4.14, 15.29], [-2.0, 2.84, 17.29], [0.0, 7.24, 17.29], [0.0, 5.69, 19.29], [-2.0, 4.14, 19.29], [-2.0, 2.86, 21.29], [0.02, 7.21, 21.37], [0.1, 5.74, 23.48], [-2.03, 4.36, 23.17], [-1.97, 3.07, 25.08], [0.07, 7.45, 25.56], [-1.68, 6.74, 40.7], [-4.13, 7.81, 40.73], [-5.96, 5.53, 40.7], [-4.17, 3.55, 40.73], [-4.15, 10.6, 40.47], [-1.53, 4.49, 40.48], [0.05, 7.44, 40.24], [-5.9, 7.4, 40.24], [-2.22, 2.08, 39.71], [0.2, 1.32, 39.95], [1.83, 3.45, 39.71], [0.33, 5.5, 39.95], [-4.95, 4.51, 38.93], [-2.97, 7.38, 38.92], [-0.95, 1.75, 38.43], [1.11, 4.55, 38.42], [-3.16, 9.65, 38.88], [-2.76, 5.11, 38.9], [-0.66, 3.7, 38.48], [2.82, 5.49, 38.5], [-5.3, 6.89, 38.48], [-0.61, 7.83, 38.48], [0.23, 1.29, 36.95], [-2.06, 2.24, 36.87], [0.27, 5.5, 36.93], [1.9, 3.63, 36.87], [-2.01, 4.62, 36.72], [-3.85, 10.2, 36.67], [-5.89, 7.39, 36.6], [0.06, 7.43, 36.61], [-4.07, 7.89, 36.28], [-1.73, 6.95, 36.21], [-4.11, 3.6, 36.24], [-5.76, 5.51, 36.24], [1.05, 4.57, 34.79], [-0.95, 1.75, 34.79], [-2.9, 7.41, 34.76], [-4.92, 4.54, 34.76], [-1.09, 3.97, 34.77], [3.13, 5.25, 34.77], [-2.64, 9.33, 34.76], [-3.42, 5.64, 34.78], [0.69, 6.99, 34.77], [-6.5, 7.82, 34.77], [-1.76, 6.98, 33.2], [-4.05, 7.88, 33.17], [-5.75, 5.49, 33.18], [-4.12, 3.6, 33.2], [-3.92, 10.26, 32.9], [-1.89, 4.54, 32.81], [0.08, 7.41, 32.86], [-5.92, 7.41, 32.86], [-2.05, 2.19, 32.55], [0.24, 1.28, 32.52], [1.89, 3.61, 32.52], [0.25, 5.49, 32.54], [-4.99, 4.6, 30.94], [-2.91, 7.42, 31.01], [-0.91, 1.69, 31.01], [1.08, 4.59, 31.03], [-3.19, 9.65, 30.67], [-2.88, 5.18, 30.82], [-0.64, 3.65, 31.01], [2.65, 5.58, 31.19], [-5.28, 7.01, 30.97], [-0.53, 7.87, 31.01], [0.31, 1.4, 29.65], [-2.13, 2.14, 29.48], [0.36, 5.63, 29.54], [1.88, 3.73, 29.38], [-1.94, 4.29, 29.06], [-3.86, 10.09, 28.69], [-5.94, 7.46, 29.13], [-0.03, 7.45, 29.15], [-4.1, 7.92, 28.63], [-1.86, 6.96, 28.93], [-4.09, 3.71, 28.83], [-5.75, 5.57, 28.69], [0.75, 4.51, 27.54], [-0.75, 1.25, 27.13], [-2.95, 7.14, 27.22], [-4.63, 4.98, 27.2], [-1.44, 3.22, 26.78], [2.53, 4.26, 26.4], [-2.36, 9.33, 27.03], [-2.74, 5.26, 27.04], [0.5, 6.91, 27.06], [1.23, 2.22, 27.3]], "largest_force_eV_per_A": 0.028}, "notes_on_the_results": {"warnings": ["The joined cell has rearranged, moving an atom of O in Bi₂Ru₂O₇ by 1.4 Å, and another search could end elsewhere.", "Alone, the slab of Bi₂Ru₂O₇ has rearranged, moving an atom of Bi by 1.3 Å. Its bare levels are that slab's, and the work is measured against it.", "In the joined cell, through much of the slab of Bi₂Ru₂O₇, some distances between neighbours have changed by about 0.3 Å beyond any strain, so it may no longer have the structure that is named."]}, "run_times": ["structure search with the learned potential PET-MAD and D3 (148 atoms): 809 s on 16 vCPUs (AMD EPYC).", "r²SCAN+rVV10 potentials and edges of a bulk crystal in our DFT code (4 atoms): 5 s on 16 vCPUs (AMD EPYC).", "HSE06 band edges of a bulk crystal in our DFT code (4 atoms): 7 s on 16 vCPUs (AMD EPYC).", "r²SCAN+rVV10 relaxation of a slab in our DFT code, 7 runs (60 to 148 atoms): 29 to 527 s each on 16 vCPUs (AMD EPYC, Intel Xeon).", "r²SCAN+rVV10 single point of a slab in our DFT code, 3 runs (148 atoms): 232 to 252 s each on 60 vCPUs (Intel Xeon).", "r²SCAN+rVV10 single point of a slab in our DFT code, 4 runs (60 to 88 atoms): 55 to 176 s each on 16 vCPUs (Intel Xeon)."]}